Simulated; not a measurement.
{"material": "P4mm BaTiO₃(210) on Pm-3m CsBr(110)", "family": "junctions of semiconductors and insulators", "design": {"substrate": "CsBr", "film": "BaTiO3", "fit": 1}, "method": "One abrupt interface between two stoichiometric slabs in vacuum, at 0 K, with the film strained to the substrate. The bulk runs that line the slabs up are on that build too, but HSE06's edges are from an earlier one, and keep the places that they have there against the middle of r²SCAN+rVV10's gap. Indices are on the axes of each space group's standard setting. Each crystal was relaxed beforehand in r²SCAN+rVV10 in VASP. The learned potential PET-MAD ranked its faces and endings, and with D3 chose the arrangement, and but for magnetic metals and some other magnets set the film's thinning and inner displacements and each slab's far face, which DFT at first holds as they are. On earlier builds of our DFT code (PAW, 480 eV, dipole correction), r²SCAN+rVV10 first relaxed up to 6 Å on each side of the interface, and the same atoms of each slab alone, for up to three pairs of endings. The reported pair is the one that then had the highest work of separation less the cost of its two cuts, which is the potential's less what the bare slabs gain in DFT. Our DFT code's own optimiser moved every atom of the film, in the joined cell and alone, and the substrate's outer layers in the joined cell. The bare substrate stayed as it was. Band edges are those of the unstrained bulk crystals in HSE06, plus any spin–orbit shift, lined up by the atoms' potentials in each slab's middle, and followed to the interface along any field there. The spin–orbit shifts of CsBr and BaTiO₃ are from r²SCAN in VASP.", "check_against_measurements": {"summary": "The valence offsets were compared with published measurements on 103 pairs, whatever face was measured, and the conduction offsets on 40, many of them derived from measured gaps. They were 0.91 and 0.93 eV off (root mean square). Half of the valence offsets were within 0.38 eV, but 19 missed by over 1 eV, and the worst by 3.9 eV. Sorted afterwards, those with a face that is said to be made neutral by a partly filled plane, or with a warning of a field, did no better than predicting no change, and those with a gap of over 6 eV were about 1.2 eV off. The work and the dipole are unchecked. About a fifth of the library was added after this comparison: most of its magnets, ordered alloys and semimetals, every crystal of over 24 atoms, and those with Pr, Nd or a noble gas.", "properties": {"valence offset": {"bar": "missed, with a mean error in a change of 0.92 eV, against a bar of 0.35 and 1.76 for predicting no change", "least_change_taken_as_resolved": "0.95 eV"}, "conduction offset": {"bar": "missed, with a mean error in a change of 0.70 eV, against a bar of 0.35 and 1.42 for predicting no change", "least_change_taken_as_resolved": "0.95 eV"}}}, "warnings": ["Nothing tests how far the two crystals would react in time, or whether this interface could be grown. Other faces, endings or oxygen contents can give very different values."], "caution": "Some of these results are doubtful; see the notes after them.", "substrate": {"formula": "CsBr", "space_group": "Pm-3m", "lattice_lengths_A": [4.271, 4.271, 4.271], "face": "(110)", "cells_in_the_ending": 1, "outer_planes_before_relaxing": "CsBr, CsBr at 3.0 Å", "on_the_relaxed_bare_face": "each element's outermost atom lies at a depth of 0.0 Å for Br and 0.0 Å for Cs", "hse06_gap_eV": 5.57, "r2scan_rvv10_gap_without_spin_orbit_coupling_eV": 5.26, "spin_orbit_coupling_included": true, "bare_ionisation_energy_eV": 6.08, "bare_electron_affinity_eV": 0.51}, "film": {"formula": "BaTiO3", "space_group": "P4mm", "lattice_lengths_A": [3.976, 3.976, 4.038], "face": "(210)", "cells_in_the_ending": 1, "outer_planes_before_relaxing": "TiO₂, BaO at 0.9 Å, TiO₂ at 1.8 Å, BaO at 2.7 Å", "on_the_relaxed_bare_face": "each element's outermost atom lies at a depth of 0.0 Å for O, 0.4 Å for Ti and 1.2 Å for Ba", "note": "The lattice lengths are the unstrained crystal's, and the bare levels the strained film's.", "hse06_gap_eV": 3.28, "r2scan_rvv10_gap_without_spin_orbit_coupling_eV": 2.21, "spin_orbit_coupling_included": true, "bare_ionisation_energy_eV": 6.33, "bare_electron_affinity_eV": 3.04}, "fit": "3 cells of BaTiO₃(210) on 4 of CsBr(110), with [1-20] along [001], in 103.2 Å² and 213 atoms; the film is strained by −0.3% and −3.9% in the plane, and started at +2.2% along its normal", "values": {"valence_offset_eV": 0.11, "conduction_offset_eV": -2.18, "work_of_separation_J_per_m2": 0.63, "shortest_distance_across_A": 2.51, "interface_dipole_eV": 0.35, "alignment": "between types I and II, as the two valence edges are nearly level"}, "standard_errors": {}, "definitions": {"valence_offset_eV": "The film's valence edge less the substrate's.", "conduction_offset_eV": "The film's conduction edge less the substrate's.", "work_of_separation_J_per_m2": "The energy to part the interface into two relaxed slabs, with the film still strained.", "shortest_distance_across_A": "The shortest distance between an atom of the substrate and one of the film.", "interface_dipole_eV": "How far joining raises the film's levels against the substrate's, from where a common vacuum level puts them."}, "search": ["the learned potential PET-MAD, with D3's dispersion, relaxed 32 placings of 2 pairs of endings, and has a work of separation of 0.64 J/m² for this one", "CsBr ends, before relaxing and in one cell of its face, in CsBr, CsBr at 3.0 Å", "BaTiO₃ ends, before relaxing and in one cell of its face, in TiO₂, BaO at 0.9 Å, TiO₂ at 1.8 Å, BaO at 2.7 Å"], "other_endings": ["ranked 0.14 J/m² behind, while the films were nearly rigid, was the pair with BaTiO₃ ending in BaO, TiO₂ at 0.9 Å, BaO at 1.8 Å, TiO₂ at 2.7 Å", "only the first pair of endings had its film freed, so the others' values aren't given"], "bonding": "shortest distance across 2.51 Å (Ti–Br, the film's atom first); contacts within 1.17 times their covalent radii and 0.7 Å of both atoms' shortest: Ti–Br 1.9 per nm² at 2.51–2.87 Å, O–Cs 7.8 per nm² at 2.79–3.60 Å, Ba–Br 1.0 per nm² at 3.44 Å", "structure": {"cell_A": [[8.542, 0.0, 0.0], [0.0, 12.08, 0.0], [0.0, 0.0, 50.4]], "symbols": "Cs Br Cs Br Cs Br Cs Br Cs Br Cs Br Cs Br Cs Br Cs Br Cs Br Cs Br Cs Br Cs Br Cs Br Cs Br Cs Br Cs Br Cs Br Cs Br Cs Br Cs Br Cs Br Cs Br Cs Br Ba O Ti O O Ba O Ti O O Ba O Ti O O Ba O Ti O O Ba O Ti O O Ba O Ti O O Ba O Ti O O Ba O Ti O O Ba O Ti O O Ba O Ti O O Ba O Ti O O Ba O Ti O O Ba O Ti O O Ba O Ti O O Ba O Ti O O Ba O Ti O O Ba O Ti O O Ba O Ti O O Ba O Ti O O Ba O Ti O O Ba O Ti O O Ba O Ti O O Ba O Ti O O Ba O Ti O O Ba O Ti O O Ba O Ti O O Ba O Ti O O Ba O Ti O O Ba O Ti O O Ba O Ti O O Ba O Ti O O Ba O Ti O O Ba O Ti O O", "substrate_atoms": 48, "positions_from_the_learned_potential_A": [[0.0, 3.02, 6.65], [2.13, 6.04, 6.64], [0.01, 0.01, 9.66], [2.13, 3.02, 9.65], [0.0, 3.02, 12.69], [2.14, 0.0, 12.69], [0.0, 0.0, 15.71], [2.14, 3.02, 15.71], [8.54, 3.03, 18.63], [2.17, 0.02, 18.71], [0.11, 0.09, 21.48], [1.99, 3.14, 21.87], [0.0, 9.06, 6.65], [2.13, 12.08, 6.64], [0.01, 6.05, 9.66], [2.13, 9.06, 9.65], [0.0, 9.06, 12.69], [2.14, 6.04, 12.69], [0.0, 6.04, 15.71], [2.14, 9.06, 15.71], [0.03, 9.04, 18.64], [2.19, 6.03, 18.68], [0.01, 5.91, 21.4], [1.96, 8.95, 21.77], [4.27, 3.02, 6.65], [6.41, 6.04, 6.64], [4.28, 0.01, 9.66], [6.4, 3.02, 9.65], [4.27, 3.02, 12.69], [6.41, 0.0, 12.69], [4.27, 0.0, 15.71], [6.41, 3.02, 15.71], [4.27, 2.98, 18.89], [6.44, 12.05, 18.76], [3.9, 0.2, 22.88], [6.32, 2.62, 22.1], [4.27, 9.06, 6.65], [6.41, 12.08, 6.64], [4.28, 6.05, 9.66], [6.4, 9.06, 9.65], [4.27, 9.06, 12.69], [6.41, 6.04, 12.69], [4.27, 6.04, 15.71], [6.41, 9.06, 15.71], [4.23, 9.12, 18.83], [6.29, 6.07, 18.82], [4.33, 6.07, 22.38], [6.38, 9.55, 22.32], [1.31, 0.09, 43.58], [5.68, 2.06, 43.76], [7.05, 2.17, 42.71], [7.37, 4.08, 42.9], [2.86, 2.1, 42.82], [4.6, 0.13, 42.22], [0.41, 2.06, 42.13], [2.07, 2.16, 41.08], [2.05, 4.07, 41.08], [6.31, 2.1, 41.05], [8.02, 0.12, 40.11], [3.75, 2.05, 40.18], [5.37, 2.22, 39.23], [5.43, 4.06, 39.28], [1.16, 2.09, 39.28], [2.83, 0.13, 38.34], [7.14, 2.07, 38.39], [0.23, 2.2, 37.38], [0.3, 4.07, 37.47], [4.57, 2.1, 37.51], [6.24, 0.13, 36.52], [2.01, 2.07, 36.58], [3.65, 2.2, 35.56], [3.72, 4.07, 35.65], [7.99, 2.1, 35.7], [1.12, 0.13, 34.7], [5.43, 2.07, 34.76], [7.06, 2.2, 33.75], [7.13, 4.07, 33.83], [2.86, 2.1, 33.88], [4.53, 0.13, 32.89], [0.31, 2.07, 32.94], [1.94, 2.2, 31.93], [2.01, 4.07, 32.01], [6.28, 2.1, 32.06], [7.95, 0.13, 31.07], [3.72, 2.07, 31.12], [5.35, 2.2, 30.11], [5.43, 4.07, 30.2], [1.15, 2.1, 30.24], [2.85, 0.15, 29.27], [7.13, 2.05, 29.25], [0.28, 2.24, 28.38], [0.25, 4.05, 28.34], [4.57, 2.09, 28.44], [6.16, 0.13, 27.53], [1.92, 2.05, 27.55], [3.55, 2.15, 26.44], [3.62, 4.04, 26.6], [7.92, 2.09, 26.4], [1.07, 0.1, 25.73], [5.35, 2.06, 25.63], [6.88, 2.18, 24.86], [7.21, 4.03, 24.66], [2.63, 1.99, 24.96], [1.31, 4.12, 43.58], [5.68, 6.08, 43.76], [7.05, 6.2, 42.71], [7.37, 8.1, 42.9], [2.86, 6.12, 42.82], [4.6, 4.15, 42.22], [0.41, 6.08, 42.13], [2.07, 6.19, 41.08], [2.05, 8.1, 41.08], [6.31, 6.13, 41.05], [8.02, 4.15, 40.11], [3.75, 6.07, 40.18], [5.37, 6.25, 39.23], [5.43, 8.09, 39.28], [1.16, 6.12, 39.28], [2.83, 4.16, 38.34], [7.14, 6.1, 38.39], [0.23, 6.23, 37.38], [0.3, 8.09, 37.47], [4.57, 6.13, 37.51], [6.24, 4.16, 36.52], [2.01, 6.1, 36.58], [3.65, 6.23, 35.56], [3.72, 8.09, 35.65], [7.99, 6.13, 35.7], [1.12, 4.16, 34.7], [5.43, 6.1, 34.76], [7.06, 6.23, 33.75], [7.13, 8.09, 33.83], [2.86, 6.13, 33.88], [4.53, 4.16, 32.89], [0.31, 6.1, 32.94], [1.94, 6.23, 31.93], [2.01, 8.09, 32.01], [6.28, 6.13, 32.06], [7.95, 4.16, 31.07], [3.72, 6.1, 31.12], [5.35, 6.23, 30.11], [5.43, 8.09, 30.2], [1.15, 6.13, 30.24], [2.83, 4.18, 29.25], [7.14, 6.1, 29.26], [0.29, 6.27, 28.33], [0.24, 8.14, 28.37], [4.58, 6.16, 28.42], [6.14, 4.15, 27.54], [1.97, 6.1, 27.52], [3.56, 6.28, 26.37], [3.6, 8.16, 26.55], [7.99, 6.14, 26.56], [1.29, 4.1, 25.36], [5.35, 6.21, 25.63], [7.01, 5.85, 25.02], [7.65, 6.92, 23.84], [2.7, 6.13, 24.84], [1.31, 8.15, 43.58], [5.68, 10.11, 43.76], [7.05, 10.22, 42.71], [7.37, 0.05, 42.9], [2.86, 10.15, 42.82], [4.6, 8.18, 42.22], [0.41, 10.11, 42.13], [2.07, 10.22, 41.08], [2.05, 0.05, 41.08], [6.31, 10.15, 41.05], [8.02, 8.18, 40.11], [3.75, 10.1, 40.18], [5.37, 10.28, 39.23], [5.43, 0.04, 39.28], [1.16, 10.15, 39.28], [2.83, 8.18, 38.34], [7.14, 10.13, 38.39], [0.23, 10.25, 37.38], [0.3, 0.04, 37.47], [4.57, 10.15, 37.51], [6.24, 8.18, 36.52], [2.01, 10.13, 36.58], [3.65, 10.25, 35.56], [3.72, 0.04, 35.65], [7.99, 10.15, 35.7], [1.12, 8.18, 34.7], [5.43, 10.13, 34.76], [7.06, 10.25, 33.75], [7.13, 0.04, 33.83], [2.86, 10.15, 33.88], [4.53, 8.18, 32.89], [0.31, 10.13, 32.94], [1.94, 10.25, 31.93], [2.01, 0.04, 32.01], [6.28, 10.15, 32.06], [7.95, 8.18, 31.07], [3.72, 10.13, 31.12], [5.35, 10.25, 30.11], [5.43, 0.04, 30.2], [1.15, 10.15, 30.24], [2.87, 8.16, 29.23], [7.12, 10.12, 29.2], [0.37, 10.2, 28.54], [0.22, 12.05, 28.31], [4.55, 10.15, 28.45], [6.19, 8.23, 27.41], [1.87, 10.12, 27.47], [3.52, 10.24, 26.38], [3.62, 0.05, 26.69], [7.95, 10.0, 25.7], [1.19, 8.19, 25.01], [5.33, 10.28, 25.59], [6.73, 10.56, 24.58], [7.13, 0.27, 24.37], [2.65, 10.31, 24.87]], "relaxed_positions_A": [[0.0, 3.02, 6.65], [2.13, 6.04, 6.64], [0.01, 0.01, 9.66], [2.13, 3.02, 9.65], [0.0, 3.02, 12.69], [2.14, 0.0, 12.69], [0.0, 0.0, 15.71], [2.14, 3.02, 15.71], [8.54, 3.03, 18.64], [2.17, 0.02, 18.66], [0.12, 0.09, 21.44], [2.0, 3.14, 21.76], [0.0, 9.06, 6.65], [2.13, 12.08, 6.64], [0.01, 6.05, 9.66], [2.13, 9.06, 9.65], [0.0, 9.06, 12.69], [2.14, 6.04, 12.69], [0.0, 6.04, 15.71], [2.14, 9.06, 15.71], [0.02, 9.05, 18.64], [2.18, 6.04, 18.64], [0.02, 5.91, 21.41], [1.97, 8.96, 21.73], [4.27, 3.02, 6.65], [6.41, 6.04, 6.64], [4.28, 0.01, 9.66], [6.4, 3.02, 9.65], [4.27, 3.02, 12.69], [6.41, 0.0, 12.69], [4.27, 0.0, 15.71], [6.41, 3.02, 15.71], [4.26, 2.98, 18.87], [6.44, 12.05, 18.7], [3.9, 0.28, 22.84], [6.36, 2.69, 21.96], [4.27, 9.06, 6.65], [6.41, 12.08, 6.64], [4.28, 6.05, 9.66], [6.4, 9.06, 9.65], [4.27, 9.06, 12.69], [6.41, 6.04, 12.69], [4.27, 6.04, 15.71], [6.41, 9.06, 15.71], [4.23, 9.12, 18.86], [6.31, 6.08, 18.79], [4.34, 6.02, 22.38], [6.33, 9.59, 22.23], [1.41, 0.19, 43.51], [5.86, 2.16, 43.7], [7.2, 2.24, 42.62], [7.5, 4.18, 42.77], [3.0, 2.19, 42.75], [4.76, 0.21, 42.16], [0.56, 2.16, 42.05], [2.24, 2.25, 41.06], [2.18, 4.17, 41.02], [6.43, 2.18, 40.96], [8.16, 0.21, 40.05], [3.87, 2.15, 40.08], [5.53, 2.32, 39.15], [5.56, 4.14, 39.2], [1.26, 2.19, 39.16], [2.98, 0.22, 38.31], [7.25, 2.15, 38.27], [0.43, 2.29, 37.4], [0.42, 4.15, 37.37], [4.68, 2.19, 37.38], [6.41, 0.23, 36.46], [2.12, 2.15, 36.47], [3.83, 2.31, 35.6], [3.82, 4.15, 35.57], [8.09, 2.19, 35.56], [1.23, 0.22, 34.7], [5.51, 2.16, 34.67], [7.22, 2.3, 33.76], [7.22, 4.16, 33.77], [2.94, 2.19, 33.75], [4.67, 0.22, 32.86], [0.38, 2.15, 32.86], [2.11, 2.3, 32.04], [2.07, 4.15, 31.95], [6.36, 2.19, 31.99], [8.02, 0.22, 31.09], [3.76, 2.15, 31.07], [5.43, 2.28, 30.12], [5.48, 4.16, 30.16], [1.17, 2.19, 30.13], [2.91, 0.22, 29.24], [7.15, 2.14, 29.2], [0.37, 2.29, 28.47], [0.29, 4.13, 28.28], [4.62, 2.17, 28.44], [6.2, 0.22, 27.49], [1.96, 2.13, 27.47], [3.58, 2.22, 26.38], [3.68, 4.12, 26.57], [7.93, 2.16, 26.2], [1.07, 0.18, 25.68], [5.37, 2.13, 25.56], [6.89, 2.26, 24.74], [7.24, 4.13, 24.53], [2.66, 2.07, 24.9], [1.41, 4.22, 43.52], [5.86, 6.19, 43.71], [7.2, 6.27, 42.62], [7.5, 8.22, 42.77], [3.0, 6.22, 42.75], [4.76, 4.25, 42.16], [0.55, 6.19, 42.05], [2.24, 6.28, 41.04], [2.18, 8.2, 41.02], [6.43, 6.21, 40.96], [8.16, 4.25, 40.05], [3.88, 6.18, 40.1], [5.53, 6.34, 39.12], [5.56, 8.18, 39.2], [1.27, 6.22, 39.18], [2.98, 4.26, 38.31], [7.26, 6.18, 38.28], [0.42, 6.32, 37.38], [0.42, 8.18, 37.37], [4.69, 6.22, 37.4], [6.41, 4.26, 36.46], [2.13, 6.18, 36.48], [3.81, 6.33, 35.54], [3.82, 8.18, 35.57], [8.1, 6.21, 35.59], [1.24, 4.26, 34.68], [5.52, 6.18, 34.69], [7.21, 6.32, 33.73], [7.23, 8.18, 33.78], [2.96, 6.22, 33.77], [4.66, 4.26, 32.84], [0.39, 6.18, 32.86], [2.09, 6.34, 31.94], [2.08, 8.18, 31.95], [6.37, 6.22, 32.01], [8.03, 4.26, 31.06], [3.78, 6.19, 31.06], [5.46, 6.32, 30.05], [5.49, 8.19, 30.15], [1.19, 6.23, 30.12], [2.9, 4.25, 29.2], [7.18, 6.18, 29.23], [0.37, 6.35, 28.33], [0.28, 8.21, 28.29], [4.64, 6.25, 28.39], [6.2, 4.19, 27.5], [2.01, 6.18, 27.46], [3.61, 6.34, 26.31], [3.64, 8.23, 26.49], [8.02, 6.21, 26.49], [1.26, 4.17, 25.48], [5.38, 6.29, 25.57], [7.04, 5.93, 24.96], [7.69, 7.03, 23.81], [2.72, 6.18, 24.8], [1.41, 8.24, 43.51], [5.86, 10.22, 43.7], [7.2, 10.29, 42.62], [7.5, 0.15, 42.77], [3.0, 10.25, 42.74], [4.76, 8.26, 42.16], [0.55, 10.22, 42.04], [2.24, 10.3, 41.05], [2.18, 0.15, 41.02], [6.43, 10.24, 40.96], [8.16, 8.26, 40.04], [3.88, 10.2, 40.08], [5.54, 10.36, 39.15], [5.56, 0.12, 39.19], [1.27, 10.24, 39.17], [2.98, 8.27, 38.31], [7.25, 10.21, 38.28], [0.42, 10.34, 37.38], [0.42, 0.13, 37.37], [4.69, 10.24, 37.38], [6.41, 8.27, 36.45], [2.13, 10.21, 36.47], [3.84, 10.36, 35.61], [3.82, 0.12, 35.57], [8.09, 10.24, 35.58], [1.24, 8.27, 34.68], [5.51, 10.21, 34.67], [7.21, 10.34, 33.74], [7.23, 0.12, 33.77], [2.95, 10.24, 33.76], [4.67, 8.27, 32.84], [0.39, 10.2, 32.86], [2.12, 10.35, 32.07], [2.07, 0.12, 31.97], [6.38, 10.23, 31.99], [8.03, 8.25, 31.07], [3.77, 10.2, 31.07], [5.42, 10.31, 30.08], [5.49, 0.11, 30.16], [1.19, 10.25, 30.15], [2.92, 8.25, 29.17], [7.16, 10.19, 29.13], [0.41, 10.3, 28.54], [0.25, 12.16, 28.26], [4.61, 10.22, 28.42], [6.24, 8.32, 27.33], [1.91, 10.2, 27.4], [3.54, 10.33, 26.33], [3.66, 0.14, 26.64], [7.98, 10.07, 25.53], [1.23, 8.26, 25.01], [5.37, 10.37, 25.54], [6.72, 10.64, 24.47], [7.14, 0.34, 24.23], [2.68, 10.4, 24.82]], "largest_force_eV_per_A": 0.017}, "notes_on_the_results": {"warnings": ["In the slab of BaTiO₃, the elements' potentials have shifted from the bulk's by amounts that differ by 0.30 eV, and their mean places its edges.", "The joined cell has rearranged, moving an atom of O in BaTiO₃ by 1.5 Å, and another search could end elsewhere.", "The film is thin, and has vacuum above it, so one under an electrode could keep more polarisation. Where the cell is wide enough, it may have lost its field by splitting into columns that are polarised in opposite directions, in a pattern that depends on the cell and can differ between the joined cell and the film alone. The comparison with measurements had nearly rigid films, and doesn't test a freed one.", "The pairs of endings were ranked with nearly rigid films, and another could come first if its film were freed too. The standard errors don't allow for that, or for a tie."]}, "run_times": ["structure search with the learned potential PET-MAD and D3 (213 atoms): 735 s on 16 vCPUs (AMD EPYC).", "r²SCAN+rVV10 potentials and edges of a bulk crystal in our DFT code, 2 runs (2 to 5 atoms): 4 to 7 s each on 16 vCPUs (Intel Xeon).", "HSE06 band edges of a bulk crystal in our DFT code, 2 runs (2 to 5 atoms): 6 to 14 s each on 16 vCPUs (AMD EPYC, Intel Xeon).", "r²SCAN+rVV10 relaxation of a slab in our DFT code, 5 runs (48 to 213 atoms): 58 to 1,368 s each on 16 vCPUs (Intel Xeon).", "r²SCAN+rVV10 single point of a slab in our DFT code, 5 runs (48 to 213 atoms): 29 to 625 s each on 16 vCPUs (Intel Xeon).", "r²SCAN+rVV10 single point of a slab in our DFT code, 2 runs (213 atoms): 204 to 223 s each on 32 vCPUs (Intel Xeon).", "r²SCAN+rVV10 single point of a slab in our DFT code (48 atoms): 40 s on 8 vCPUs (AMD EPYC).", "r²SCAN+rVV10 single point of a slab in our DFT code, 2 runs (165 atoms): 83 to 337 s each on 16 vCPUs (Intel Xeon).", "potentials and band edges of a bulk crystal in our DFT code, in r²SCAN+rVV10, 2 runs (2 to 5 atoms): 4 to 9 s each on 16 vCPUs (AMD EPYC).", "r²SCAN+rVV10 relaxation of a slab in our DFT code, by its own optimiser, 2 runs (165 to 213 atoms): 233 to 421 s each on 32 vCPUs (Intel Xeon).", "HSE06 band edges of CsBr, at listed points and over the zone, in our DFT code (2 atoms): 8 s on 16 vCPUs (Intel Xeon).", "HSE06 band edges of BaTiO₃, at listed points and over the zone, in our DFT code (5 atoms): 11 s on 16 vCPUs (AMD EPYC)."]}